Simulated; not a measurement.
{"property": "local vibrational modes of a defect", "host": "cuprite Cu₂O", "formula": "Cu2O", "defect": "an interstitial H", "symbol": "H_i", "charge": "+1", "space_group_of_the_host": "Pn-3m", "series": ["Local modes of an interstitial atom in cuprite Cu₂O", "Local modes of H_i in cuprite Cu₂O, by charge", "Local modes of H_i(+1) across hosts"], "method": "Every value is calculated by DFT, and not measured, in the plane-wave PAW program VASP 6.6.1, and is in the meta-GGA r²SCAN unless it's under another method's name. The cell has 72 sites, on the lattice of r²SCAN in our DFT code, with one mean-value k-point, a cutoff of 500 eV and the PAW files Cu_GW, H_GW and O_GW_new. Its charge has a uniform background, and its forces no correction for that. Each run began with a rough one in PBEsol, from neutral atoms, whose mismatch in charge can set off a BRMIX warning there. The form and spin that it starts from were the lowest at this charge in HSE06, in a search of many sites, shapes and spins in our DFT code, on an earlier build, in which this charge is stable for some Fermi levels. That leaves out states whose carrier spreads into the host's bands. Such a search misses a lower form in about 4% of cases. r²SCAN relaxed that start, and moved the light atom (H#1) by ±0.02 Å along three axes. The other force constants began as the perfect supercell's in r²SCAN, with guessed springs for new bonds. Those that a local mode needs were then calculated, by further moves along it, until at least 95% of it lay along calculated moves. That analysis is by our own code. To compare methods, the screened hybrid HSE06 and the GGAs PBEsol and RPBE were each set to relax the defect in that cell, and to move it there along the highest of those modes, up to three (only the highest of a degenerate set), allowing for a small change in their shape. All keep that one lattice. Each method's own would change its values. A stretch's anharmonic levels solve Schrödinger's equation on r²SCAN's curve along that mode alone. That leaves out its coupling to bends, rotation and the neighbours' own motion, which matters most for H between two atoms or in a strong hydrogen bond. There is no dispersion term, spin–orbit coupling, temperature or zero-point expansion of the lattice.", "lab_check": "For modes of H, r²SCAN passed a check against 43 measured lines, mostly stretches, in Si, Ge, III–V and II–VI compounds and oxides. Taking the anharmonic fundamental where one is given, it was 3.3% off on average and 12% at worst, and its changes between defects in one host were 15% off, with the right sign in all 61 that were over 3%. Ten of those stretches have only a harmonic value, which was 5% too high on average. With the same anharmonic shifts, HSE06 was about 4% off (mostly too high), PBEsol 6% (mostly too low) and RPBE 3%. Over both H and heavier atoms, 45 isotope shifts were 4.6% off. Most of the measured lines were read in abstracts, reviews and tables, and no mode in a gap of the host's bands was among them.", "known_error": "In 95 defects in oxides, nitrides and other crystals with wide gaps, a cell of about twice this size changed local modes by 0.5% on average and 2.6% at most, but for one that relaxed otherwise. A 2×2×2 k-mesh changed those of about 120 defects by 0.2% on average and 3% at most. Harder PAW files at 950 eV changed 115 defects' modes by 0.5% on average and 7% at most. Moving every atom changed three defects' by at most 0.2%. A mode near a band's edge can count as local in one cell and not in another, and one can be missed if it's weakly localised, above all in a gap, or if it lies mostly on a displaced neighbour. Under 1,000 cm⁻¹ HSE06's values, which come from its forces, are now and then rough. ", "definitions": "A local mode here lies outside the perfect crystal's phonon bands (over 1% above their top, or in a gap and 2.5% clear of them), and has at least 30% of its kinetic energy on the light atoms and their neighbours. The defect's other atoms may have modes of their own, which are given apart, and only where they were calculated and lie over 2% above the bands. The point group is that of the atoms within about 3 Å of the defect, to 0.05 Å. Modes that it makes degenerate are given as one, at their mean, since the cell's shape and its k-points can split them, and can lower the point group too. Wavenumbers are harmonic unless they're called anharmonic, and are for each element's commonest isotope. Whether a mode shows in infrared absorption or Raman scattering isn't calculated. A light atom's force constants and own wavenumbers are with every other atom held, along its three principal axes, and aren't lines of a spectrum. Its quartiles are those of the wavenumbers among which its kinetic energy along that axis is shared once all atoms move. Inside the host's bands these are rough, since they rest mostly on the perfect crystal's force constants, and are no sharp lines. A small v is a vacancy.", "notes": ["In the search r²SCAN preferred a somewhat different structure, so in r²SCAN this one may be metastable.", "RPBE has no values, as by our test it relaxed to another structure, or put the unpaired electrons elsewhere."], "structure_in_r²SCAN": {"shape": "One Cu lies between the sites, with 2 O at 1.86 to 1.92 Å, 1 H at 2.38 Å and 5 Cu at 2.39 to 2.51 Å. One H lies between the sites, with 1 O at 0.98 Å. A 2-fold site of Cu is empty, 1.92 Å from the Cu and 0.59 Å from the H. Those two atoms are 2.38 Å apart.", "point_group": "Cs", "atoms_Å": {"H#1": "0.000 0.000 0.000", "O#2": "-0.490 0.603 -0.599", "Cu#3": "2.368 -0.143 0.124", "O#4": "1.303 -1.224 1.196", "Cu#5": "0.585 1.722 -1.699", "O#6": "-2.742 -1.316 -2.896", "O#7": "-2.752 2.873 1.330", "O#8": "1.512 2.857 -2.834"}, "largest_force_left_eV/Å": 0.006}, "electrons_in_r²SCAN": {"net_spin_μB": 0, "least_gap_within_one_spin_at_the_k_point_eV": 1.09, "energies_of_other_net_spins_above_it_unrelaxed_eV": {"2 μB": 1.06}}, "top_of_the_host's_phonon_bands_in_r²SCAN": "648 cm⁻¹, from the force constants of a perfect cell of 120 sites. Those lack the long-range field of the longest longitudinal optical waves, which may lie higher, or in a gap. Without that field a gap among the optical bands can also close, and a mode in it then isn't listed.", "local_modes": [{"r²SCAN_wavenumber_cm⁻¹": 3429, "degeneracy": 1, "lies": "429% above the host's phonon bands", "motion": "It mainly stretches O#2–H#1.", "shares_of_its_kinetic_energy": {"H#1": 0.94, "O#2": 0.06}, "moves_for_a_longest_of_1": {"H#1": "0.50 -0.61 0.61", "O#2": "-0.03 0.04 -0.04"}, "changes_of_bonds_with_those_moves": {"H#1–O#2": 1.06}, "direction_of_H#1's_move": "5° from a ⟨111⟩ direction", "isotopes_in_r²SCAN": [{"change": "D in place of H at H#1", "wavenumber_cm⁻¹": 2498, "shift_cm⁻¹": -931.2, "ratio_of_H's_to_D's": 1.373}, {"change": "¹⁸O in place of ¹⁶O at O#2", "wavenumber_cm⁻¹": 3418, "shift_cm⁻¹": -11.5}], "anharmonic_in_r²SCAN": {"fundamental_cm⁻¹": 3188, "change_from_the_harmonic_%": -7.0, "first_overtone_cm⁻¹": 6103, "fundamental_with_D_cm⁻¹": 2373, "ratio_of_H's_to_D's": 1.344, "change_in_O#2–H#1_in_Å_and_energy_in_eV": ["-0.259 2.910", "-0.130 0.487", "0.000 0.000", "0.130 0.249", "0.259 0.724", "0.389 1.180", "0.518 1.514"]}, "by_method_cm⁻¹": {"r²SCAN": 3429, "HSE06": 3616, "PBEsol": 3309}, "methods'_range_as_%_of_their_mean": 8.9}, {"r²SCAN_wavenumber_cm⁻¹": 883, "degeneracy": 1, "lies": "36% above the host's phonon bands", "motion": "H#1 moves across its bond to O#2: a bend, or wag.", "shares_of_its_kinetic_energy": {"H#1": 0.93, "O#2": 0.06}, "moves_for_a_longest_of_1": {"H#1": "0.87 0.29 -0.40", "O#2": "-0.05 -0.03 0.03"}, "direction_of_H#1's_move": "26° from a ⟨110⟩ direction", "isotopes_in_r²SCAN": [{"change": "D in place of H at H#1", "no_value": "It then mixes with other modes, or no longer counts as local."}, {"change": "¹⁸O in place of ¹⁶O at O#2", "wavenumber_cm⁻¹": 880, "shift_cm⁻¹": -3.0}], "by_method_cm⁻¹": {"r²SCAN": 883, "HSE06": 864, "PBEsol": 807}, "methods'_range_as_%_of_their_mean": 9.0}, {"r²SCAN_wavenumber_cm⁻¹": 852, "degeneracy": 1, "lies": "32% above the host's phonon bands", "motion": "H#1 moves across its bond to O#2: a bend, or wag.", "shares_of_its_kinetic_energy": {"H#1": 0.93, "O#2": 0.07}, "moves_for_a_longest_of_1": {"H#1": "-0.06 -0.73 -0.68", "O#2": "0.00 0.05 0.05"}, "direction_of_H#1's_move": "4° from a ⟨110⟩ direction", "isotopes_in_r²SCAN": [{"change": "D in place of H at H#1", "no_value": "It then mixes with other modes, or no longer counts as local."}, {"change": "¹⁸O in place of ¹⁶O at O#2", "wavenumber_cm⁻¹": 849, "shift_cm⁻¹": -3.0}], "by_method_cm⁻¹": {"r²SCAN": 852, "HSE06": 835, "PBEsol": 800}, "methods'_range_as_%_of_their_mean": 6.3}, {"r²SCAN_wavenumber_cm⁻¹": 480, "degeneracy": 1, "lies": "in the gap between the host's phonon bands, from 361 to 526 cm⁻¹", "motion": "It's mostly a motion of other atoms, with under a tenth of its kinetic energy on H#1.", "shares_of_its_kinetic_energy": {"O#2": 0.65, "O#8": 0.1, "O#7": 0.08, "H#1": 0.04, "Cu#5": 0.02}, "moves_for_a_longest_of_1": {"H#1": "-0.84 -0.09 0.54", "O#2": "-0.84 -0.10 0.53", "O#4": "0.01 0.06 0.03", "Cu#5": "0.06 0.05 -0.06", "O#6": "0.15 0.05 -0.01", "O#7": "0.25 -0.12 -0.23", "O#8": "0.27 0.18 -0.22"}, "isotopes_in_r²SCAN": [{"change": "D in place of H at H#1", "wavenumber_cm⁻¹": 465, "shift_cm⁻¹": -14.8, "ratio_of_H's_to_D's": 1.032}, {"change": "¹⁸O in place of ¹⁶O at O#2", "wavenumber_cm⁻¹": 462, "shift_cm⁻¹": -18.6}]}, {"r²SCAN_wavenumber_cm⁻¹": 474, "degeneracy": 1, "lies": "in the gap between the host's phonon bands, from 361 to 526 cm⁻¹", "motion": "It's mostly a motion of other atoms, with under a tenth of its kinetic energy on H#1.", "shares_of_its_kinetic_energy": {"O#2": 0.63, "O#6": 0.11, "O#7": 0.05, "H#1": 0.05, "O#4": 0.03}, "moves_for_a_longest_of_1": {"H#1": "-0.26 -0.78 -0.56", "O#2": "-0.25 -0.73 -0.52", "O#4": "0.01 -0.14 -0.14", "O#6": "0.18 0.23 0.25", "O#7": "-0.06 0.20 0.16", "O#8": "0.10 0.12 0.01"}, "isotopes_in_r²SCAN": [{"change": "D in place of H at H#1", "wavenumber_cm⁻¹": 457, "shift_cm⁻¹": -16.6, "ratio_of_H's_to_D's": 1.036}, {"change": "¹⁸O in place of ¹⁶O at O#2", "wavenumber_cm⁻¹": 456, "shift_cm⁻¹": -17.9}]}, {"r²SCAN_wavenumber_cm⁻¹": 410, "degeneracy": 1, "lies": "in the gap between the host's phonon bands, from 361 to 526 cm⁻¹", "motion": "It's mostly a motion of other atoms, with under a tenth of its kinetic energy on H#1.", "shares_of_its_kinetic_energy": {"O#2": 0.57, "Cu#5": 0.09, "H#1": 0.04, "O#8": 0.02, "O#6": 0.02}, "moves_for_a_longest_of_1": {"H#1": "-0.28 0.66 -0.69", "O#2": "-0.46 0.59 -0.63", "O#4": "-0.13 0.08 -0.09", "Cu#5": "-0.08 -0.13 0.12", "O#6": "0.12 0.06 0.12", "O#7": "0.10 -0.11 -0.06", "O#8": "-0.07 -0.13 0.12"}, "isotopes_in_r²SCAN": [{"change": "D in place of H at H#1", "wavenumber_cm⁻¹": 403, "shift_cm⁻¹": -7.4, "ratio_of_H's_to_D's": 1.018}, {"change": "¹⁸O in place of ¹⁶O at O#2", "wavenumber_cm⁻¹": 397, "shift_cm⁻¹": -12.6}]}], "modes_above_the_bands_on_the_defect's_other_atoms": [{"r²SCAN_wavenumber_cm⁻¹": 681, "atom_with_the_largest_share": "O (73%), 2.2 Å from the nearest light atom, with Cu at 1.84 Å, Cu at 1.86 Å, Cu at 1.91 Å, Cu at 1.91 Å and H at 2.15 Å"}], "light_atoms_in_r²SCAN": [{"atom": "H#1", "neighbours_Å": {"O#2": 0.981}, "nearest_N_O_or_F_that_it_faces": "O#4, at 2.15 Å from it and 3.13 Å from O#2, with an angle of 173° at the H", "principal_axes": [{"axis": "-0.50 0.61 -0.61", "force_constant_eV/Å²": 41.0, "own_wavenumber_cm⁻¹": 3326, "quartiles_cm⁻¹": [3430, 3430, 3430]}, {"axis": "0.86 0.30 -0.41", "force_constant_eV/Å²": 2.74, "own_wavenumber_cm⁻¹": 860, "quartiles_cm⁻¹": [880, 880, 880]}, {"axis": "0.07 0.73 0.68", "force_constant_eV/Å²": 2.55, "own_wavenumber_cm⁻¹": 830, "quartiles_cm⁻¹": [850, 850, 850]}], "harmonic_zero_point_energy_saved_by_D_meV": 89}], "bonds_by_method_Å": {"H#1–O#2": {"r²SCAN": 0.981, "HSE06": 0.971, "PBEsol": 0.994}, "H#1···O#4": {"r²SCAN": 2.151, "HSE06": 2.425, "PBEsol": 2.34}}, "host_crystal": {"primitive_cell_Å": ["4.2470 0.0000 0.0000", "0.0000 4.2470 0.0000", "0.0000 0.0000 4.2470"], "supercell_matrices": {"72 sites": [[2, -1, -1], [-2, -1, -1], [1, 1, -2]]}}, "run_times": ["r²SCAN relaxation, force constants and local modes, in VASP, in the small cell (73 atoms): 8,903 s on 16 vCPUs (Intel Xeon).", "HSE06 relaxation and displacements, in VASP, in the small cell (73 atoms): 4,978 s on 32 vCPUs (Intel Xeon).", "PBEsol relaxation and displacements, in VASP, in the small cell (73 atoms): 1,051 s on 16 vCPUs (Intel Xeon).", "RPBE relaxation and displacements, in VASP, in the small cell (73 atoms): 1,560 s on 16 vCPUs (AMD EPYC).", "r²SCAN single point at another spin, in VASP, in the small cell (73 atoms): 258 s on 16 vCPUs (AMD EPYC)."]}